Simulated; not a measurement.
{"series": "Wet etching by HF₂⁻, with 3 further water molecules: Ge–SiH₃, with OH or SiH₃ on the centre", "what_changes": "the number of SiH₃ groups on the centre", "about": "These values are gathered from the members' own records, and the series may have further members that aren't given here. A pair of members is compared in the methods that have both. The methods disagree on it if two put it in opposite orders, each by more than any stated margin, and it's otherwise too close to tell if one is within that margin. Signs are counted likewise. A percentage is null where the mean size is within the margin. Agreement between methods doesn't show that they're right.", "quantities": [{"quantity": "the free-energy barrier at 25 °C, in kJ/mol, as the largest rise from the separate reactants, their complex or an intermediate", "methods_and_checks": ["Each cluster is a free molecule, whose name gives the bond that breaks after a dash, or as atoms 1 and 2 of its SMILES, and one step's rate isn't a film's etch rate. The functionals' values are def2-TZVPD single points by PySCF 2.15.1, in SMD water unless another continuum is named, on B3LYP-D4's structures, which a learned potential proposed, and with B3LYP-D4's vibrations. Any CCSD(T) is Psi4 1.11's DLPNO, with MP2's correction to the basis limit and ωB97M-V's solvation. The separate reactants are the cluster alone, and the etchant with its waters, each at 1 mol/L but for water, which is pure. Every method's barrier is along the path whose top is the lowest found by ωB97M-V, though it may start from a minimum beside that path, and every method's highest free energy is on that same path, which needn't be the lowest by the other methods. These calculations missed their check against measurements. ωB97M-V's barriers are 13 kJ/mol (17%) off on average for molecules in water, and order 49 of 53 clearly different pairs rightly, but its differences are about as far off as the measured ones are large. Against films' etch rates it's 27 kJ/mol (30%) off for Si, Ge and their compounds, and 44 (54%) too low for metals' oxides. It orders only 24 of 35 clear pairs of films rightly, and wrongly makes nitride faster than silica in dilute HF, and Ge slower than Si in H₂O₂."], "members": [{"member": "Ge(OH)₃–SiH₃", "note": "Associative.", "ωB97M-V": 171.5, "PBE0-D3(BJ)": 154.7, "r²SCAN-D4": 143.8, "LC-ωPBE-D3(BJ)": 178.0, "ωB97M-V in C-PCM": 161.1}, {"member": "Ge(SiH₃)(OH)₂–SiH₃", "note": "Associative.", "ωB97M-V": 141.5, "PBE0-D3(BJ)": 136.9, "r²SCAN-D4": 130.9, "LC-ωPBE-D3(BJ)": 159.3, "CCSD(T)": 159.6, "ωB97M-V in C-PCM": 131.7}, {"member": "Ge(SiH₃)₂(OH)–SiH₃", "note": "Direct. Its record lists a doubt.", "ωB97M-V": 157.1, "PBE0-D3(BJ)": 159.6, "r²SCAN-D4": 149.4, "LC-ωPBE-D3(BJ)": 173.0, "ωB97M-V in C-PCM": 163.0}, {"member": "Ge(SiH₃)₃–SiH₃", "note": "Direct.", "ωB97M-V": 187.3, "PBE0-D3(BJ)": 193.8, "r²SCAN-D4": 183.5, "LC-ωPBE-D3(BJ)": 204.3, "ωB97M-V in C-PCM": 189.4}], "agreement": {"margin": 4.0, "all methods": {"on_each_member's_sign": {"agree": 4, "disagree": 0}, "on_each_pair's_order": {"agree": 5, "disagree": 1}}, "PBE0-D3(BJ) against ωB97M-V": {"on_each_member's_sign": {"agree": 4, "disagree": 0}, "on_each_pair's_order": {"agree": 5, "disagree": 1}, "mean_difference": -3.1, "mean_absolute_difference_as_percent_of_the_mean_size": 4.6, "mean_absolute_difference_in_changes_between_members_as_percent_of_their_mean_size": 50.7}, "r²SCAN-D4 against ωB97M-V": {"on_each_member's_sign": {"agree": 4, "disagree": 0}, "on_each_pair's_order": {"agree": 5, "disagree": 1}, "mean_difference": -12.4, "mean_absolute_difference_as_percent_of_the_mean_size": 7.6, "mean_absolute_difference_in_changes_between_members_as_percent_of_their_mean_size": 49.1}, "LC-ωPBE-D3(BJ) against ωB97M-V": {"on_each_member's_sign": {"agree": 4, "disagree": 0}, "on_each_pair's_order": {"agree": 6, "disagree": 0}, "mean_difference": 14.3, "mean_absolute_difference_as_percent_of_the_mean_size": 8.7, "mean_absolute_difference_in_changes_between_members_as_percent_of_their_mean_size": 23.1}, "ωB97M-V in C-PCM against ωB97M-V": {"on_each_member's_sign": {"agree": 4, "disagree": 0}, "on_each_pair's_order": {"agree": 5, "disagree": 0, "too_close_to_tell": 1}, "mean_difference": -3.05, "mean_absolute_difference_as_percent_of_the_mean_size": 4.3, "mean_absolute_difference_in_changes_between_members_as_percent_of_their_mean_size": 40.1}}}, {"quantity": "the path's highest free energy above the separate reactants at 25 °C, in kJ/mol", "methods_and_checks": ["Each cluster is a free molecule, whose name gives the bond that breaks after a dash, or as atoms 1 and 2 of its SMILES, and one step's rate isn't a film's etch rate. The functionals' values are def2-TZVPD single points by PySCF 2.15.1, in SMD water unless another continuum is named, on B3LYP-D4's structures, which a learned potential proposed, and with B3LYP-D4's vibrations. Any CCSD(T) is Psi4 1.11's DLPNO, with MP2's correction to the basis limit and ωB97M-V's solvation. The separate reactants are the cluster alone, and the etchant with its waters, each at 1 mol/L but for water, which is pure. Every method's barrier is along the path whose top is the lowest found by ωB97M-V, though it may start from a minimum beside that path, and every method's highest free energy is on that same path, which needn't be the lowest by the other methods. These calculations missed their check against measurements. ωB97M-V's barriers are 13 kJ/mol (17%) off on average for molecules in water, and order 49 of 53 clearly different pairs rightly, but its differences are about as far off as the measured ones are large. Against films' etch rates it's 27 kJ/mol (30%) off for Si, Ge and their compounds, and 44 (54%) too low for metals' oxides. It orders only 24 of 35 clear pairs of films rightly, and wrongly makes nitride faster than silica in dilute HF, and Ge slower than Si in H₂O₂."], "members": [{"member": "Ge(OH)₃–SiH₃", "ωB97M-V": 171.5, "PBE0-D3(BJ)": 154.7, "r²SCAN-D4": 143.8, "LC-ωPBE-D3(BJ)": 178.0, "ωB97M-V in C-PCM": 161.1}, {"member": "Ge(SiH₃)(OH)₂–SiH₃", "ωB97M-V": 141.5, "PBE0-D3(BJ)": 136.9, "r²SCAN-D4": 130.9, "LC-ωPBE-D3(BJ)": 159.3, "CCSD(T)": 159.6, "ωB97M-V in C-PCM": 131.7}, {"member": "Ge(SiH₃)₂(OH)–SiH₃", "ωB97M-V": 157.1, "PBE0-D3(BJ)": 159.6, "r²SCAN-D4": 149.4, "LC-ωPBE-D3(BJ)": 173.0, "ωB97M-V in C-PCM": 163.0}, {"member": "Ge(SiH₃)₃–SiH₃", "ωB97M-V": 187.3, "PBE0-D3(BJ)": 193.8, "r²SCAN-D4": 183.5, "LC-ωPBE-D3(BJ)": 204.3, "ωB97M-V in C-PCM": 189.4}], "agreement": {"margin": 4.0, "all methods": {"on_each_member's_sign": {"agree": 4, "disagree": 0}, "on_each_pair's_order": {"agree": 5, "disagree": 1}}, "PBE0-D3(BJ) against ωB97M-V": {"on_each_member's_sign": {"agree": 4, "disagree": 0}, "on_each_pair's_order": {"agree": 5, "disagree": 1}, "mean_difference": -3.1, "mean_absolute_difference_as_percent_of_the_mean_size": 4.6, "mean_absolute_difference_in_changes_between_members_as_percent_of_their_mean_size": 50.7}, "r²SCAN-D4 against ωB97M-V": {"on_each_member's_sign": {"agree": 4, "disagree": 0}, "on_each_pair's_order": {"agree": 5, "disagree": 1}, "mean_difference": -12.4, "mean_absolute_difference_as_percent_of_the_mean_size": 7.6, "mean_absolute_difference_in_changes_between_members_as_percent_of_their_mean_size": 49.1}, "LC-ωPBE-D3(BJ) against ωB97M-V": {"on_each_member's_sign": {"agree": 4, "disagree": 0}, "on_each_pair's_order": {"agree": 6, "disagree": 0}, "mean_difference": 14.3, "mean_absolute_difference_as_percent_of_the_mean_size": 8.7, "mean_absolute_difference_in_changes_between_members_as_percent_of_their_mean_size": 23.1}, "ωB97M-V in C-PCM against ωB97M-V": {"on_each_member's_sign": {"agree": 4, "disagree": 0}, "on_each_pair's_order": {"agree": 5, "disagree": 0, "too_close_to_tell": 1}, "mean_difference": -3.05, "mean_absolute_difference_as_percent_of_the_mean_size": 4.3, "mean_absolute_difference_in_changes_between_members_as_percent_of_their_mean_size": 40.1}}}]}